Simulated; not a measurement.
{"property": "energy of slip along a plane", "host": "CuPd", "host_structure": "B2", "slip": "slip by [0 0 1] on (1 1 0)", "series": ["The slip by [0 0 1] on (1 1 0) in B2 crystals", "Slip in B2 CuPd"], "definition": "It's the generalised stacking-fault energy: the excess over the perfect crystal, for each unit of area, as the crystal above a plane slips on that below. Its highest value is the unstable fault energy, and isn't a dislocation's Peierls barrier. On the straight path the atoms and the cell relax only along the normal. Its second half mirrors its first. On the free path they also relax sideways, at right angles to the vector. No atom relaxes along the vector, and the plane keeps its smallest cell, so a lower route may exist.", "method": "r²SCAN, with plane waves and PAW, in a leaning periodic cell of 20 atoms with no vacuum, and one slip plane in its 21 Å. The learned potential PET-MAD mapped 121 shifts, up to 1.0 Å to either side of the straight path. Its lowest route gave the free path's starts. The plane waves faded out smoothly about a cutoff of 450 eV, with Gaussian smearing of 0.2 eV, and energies are taken to zero width. It was relaxed on 11×8×2 (generalised) k-points, and its energy is on 19×13×2 (generalised). The DFT code's search for lower electronic states ran on each final structure, and included magnetic ones. PBEsol, RPBE and LDA repeated the highest points as single points on r²SCAN's structures, at 360, 360 and 360 eV. The structures were scaled by 0.994 for PBEsol, 1.022 for RPBE and 0.983 for LDA, which brings the pure host to that functional's own volume. There is no spin–orbit coupling, and no vibration or temperature. Neighbours are listed out to 3.15 Å, or to 1.22 times the nearest one's distance if that is more.", "known_errors": "The energy of slip hasn't been checked against measurements. Cells half as long again moved six curves' tops by 0.3% on average. A search on a wider grid, with about four times the points, found no lower unbroken path for any of 20 curves drawn at random.", "doubts": ["Some of these results are doubtful; see the notes after them."], "geometry_r2SCAN": {"vector_in_the_printed_cells_ang": [-2.98, 0.0, 0.0], "its_length_ang": 2.98, "gap_between_the_atomic_planes_ang": 2.107}, "straight_path": {"highest_energy_mJ_per_m2": {"r2SCAN": 953, "PBEsol": 1067, "RPBE": 833, "LDA": 1116}, "agreement": "The methods agree on the sign. They span 283, or 29% of their mean size.", "its_share_of_the_vector": 0.5, "steepest_slope_r2SCAN_GPa": 10.74, "curve_r2SCAN": {"share_of_the_vector": [0.1, 0.2, 0.3, 0.4, 0.5], "energy_mJ_per_m2": [171, 483, 741, 899, 953], "restoring_stress_GPa": [9.85, 10.15, 7.07, 3.54, 0.0], "expansion_along_the_normal_ang": [0.06, 0.17, 0.28, 0.35, 0.37], "shortest_distance_across_the_plane_ang": ["Cu–Pd 2.48", "Cu–Pd 2.46", "Pd–Cu 2.47", "Pd–Cu 2.48", "Pd–Cu 2.48"]}, "at_the_highest_point_r2SCAN": {"on_the_coarser_mesh_mJ_per_m2": 961, "nearest_inequivalent_atoms": [{"element": "Cu", "height_ang": -1.51, "neighbours_ang": "1 Pd at 2.479, 2 Pd at 2.529, 4 Pd at 2.595, 2 Cu at 2.809, 2 Cu at 2.980", "bader_charge_e": 0.22}, {"element": "Pd", "height_ang": -1.24, "neighbours_ang": "1 Cu at 2.479, 6 Cu at 2.596, 2 Pd at 2.980, 2 Pd at 3.131", "bader_charge_e": -0.22}, {"element": "Pd", "height_ang": 0.97, "neighbours_ang": "1 Cu at 2.479, 6 Cu at 2.596, 2 Pd at 2.980, 2 Pd at 3.131", "bader_charge_e": -0.22}, {"element": "Cu", "height_ang": 1.24, "neighbours_ang": "1 Pd at 2.479, 2 Pd at 2.529, 4 Pd at 2.595, 2 Cu at 2.809, 2 Cu at 2.980", "bader_charge_e": 0.22}, {"element": "Cu", "height_ang": 3.1, "neighbours_ang": "4 Pd at 2.587, 2 Pd at 2.599, 2 Pd at 2.621, 2 Cu at 2.809, 2 Cu at 2.980, 2 Cu at 3.109", "bader_charge_e": 0.25}, {"element": "Pd", "height_ang": 3.28, "neighbours_ang": "2 Cu at 2.529, 2 Cu at 2.575, 4 Cu at 2.587, 2 Pd at 2.884, 2 Pd at 2.980, 2 Pd at 3.131", "bader_charge_e": -0.26}], "cell_ang": [[2.98, 0.0, 0.0], [0.0, 4.214, 0.0], [-1.49, 0.0, 21.44]], "atoms_ang": ["Cu 0.000 2.107 0.959", "Pd 1.490 0.000 1.039", "Cu 0.000 0.000 3.164", "Pd 1.490 2.107 3.069", "Cu 0.000 2.107 5.150", "Pd 1.490 0.000 5.280", "Cu 0.000 0.000 7.436", "Pd 1.490 2.107 7.250", "Cu 0.000 2.107 9.293", "Pd 1.490 0.000 9.566", "Cu 1.490 0.000 12.044", "Pd 0.000 2.107 11.772", "Cu 1.490 2.107 13.902", "Pd 0.000 0.000 14.088", "Cu 1.490 0.000 16.188", "Pd 0.000 2.107 16.058", "Cu 1.490 2.107 18.173", "Pd 0.000 0.000 18.269", "Cu 1.490 0.000 20.379", "Pd 0.000 2.107 20.299"]}}, "free_path": {"highest_energy_mJ_per_m2": {"r2SCAN": 438, "PBEsol": 470, "RPBE": 375, "LDA": 488}, "agreement": "The methods agree on the sign. They span 113, or 26% of their mean size.", "its_share_of_the_vector": 0.26, "curve_r2SCAN": {"share_of_the_vector": [0.1, 0.2, 0.26, 0.3, 0.4, 0.5, 0.6, 0.7, 0.8, 0.9], "energy_mJ_per_m2": [173, 395, 438, 426, 280, 147, 280, 426, 395, 173], "restoring_stress_GPa": [9.53, 4.57, 0.52, -2.3, -6.29, 0.0, 6.29, 2.3, -4.57, -9.53], "expansion_along_the_normal_ang": [0.06, 0.12, 0.13, 0.12, 0.07, 0.02, 0.07, 0.12, 0.12, 0.06], "move_to_the_side_ang": [0.17, 0.6, 0.81, 0.96, 1.32, 1.59, 1.32, 0.96, 0.6, 0.17], "shortest_distance_across_the_plane_ang": ["Pd–Cu 2.48", "Cu–Pd 2.52", "Cu–Cu 2.53", "Cu–Cu 2.50", "Cu–Cu 2.45", "Cu–Cu 2.50", "Cu–Cu 2.45", "Cu–Cu 2.50", "Cu–Pd 2.52", "Pd–Cu 2.48"]}, "at_the_highest_point_r2SCAN": {"on_the_coarser_mesh_mJ_per_m2": 441, "nearest_inequivalent_atoms": [{"element": "Cu", "height_ang": -3.21, "neighbours_ang": "2 Pd at 2.566, 2 Pd at 2.571, 2 Pd at 2.579, 2 Pd at 2.584, 1 Cu at 2.937, 2 Cu at 2.965, 2 Cu at 2.980, 1 Cu at 3.093", "bader_charge_e": 0.26}, {"element": "Pd", "height_ang": -3.16, "neighbours_ang": "2 Cu at 2.579, 4 Cu at 2.584, 2 Cu at 2.600, 1 Pd at 2.886, 3 Pd at 2.981, 1 Pd at 2.989, 1 Pd at 3.020", "bader_charge_e": -0.25}, {"element": "Pd", "height_ang": -1.12, "neighbours_ang": "1 Cu at 2.551, 4 Cu at 2.566, 2 Cu at 2.599, 1 Pd at 2.698, 1 Pd at 2.886, 3 Pd at 2.981", "bader_charge_e": -0.24}, {"element": "Cu", "height_ang": -1.03, "neighbours_ang": "1 Cu at 2.530, 1 Pd at 2.552, 2 Pd at 2.566, 4 Pd at 2.599, 1 Cu at 2.966, 2 Cu at 2.980, 1 Cu at 3.093", "bader_charge_e": 0.24}, {"element": "Cu", "height_ang": 1.12, "neighbours_ang": "1 Cu at 2.530, 1 Pd at 2.551, 2 Pd at 2.565, 4 Pd at 2.600, 1 Cu at 2.966, 2 Cu at 2.980, 1 Cu at 3.094", "bader_charge_e": 0.24}, {"element": "Pd", "height_ang": 1.21, "neighbours_ang": "1 Cu at 2.552, 4 Cu at 2.566, 2 Cu at 2.599, 1 Pd at 2.698, 1 Pd at 2.886, 3 Pd at 2.981", "bader_charge_e": -0.24}], "cell_ang": [[2.98, 0.0, 0.0], [0.0, 4.214, 0.0], [-0.775, -0.807, 21.201]], "atoms_ang": ["Cu 0.000 2.099 1.003", "Pd 1.490 -0.008 0.983", "Cu 0.000 -0.011 3.086", "Pd 1.490 2.096 3.110", "Cu 0.000 2.097 5.223", "Pd 1.490 -0.010 5.193", "Cu 0.000 0.009 7.289", "Pd 1.490 2.119 7.334", "Cu 0.000 2.207 9.464", "Pd 1.490 0.080 9.377", "Cu 2.205 3.295 11.613", "Pd 0.715 1.209 11.701", "Cu 2.205 1.280 13.789", "Pd 0.715 3.384 13.743", "Cu 2.205 3.406 15.855", "Pd 0.715 1.299 15.884", "Cu 2.205 1.300 17.991", "Pd 0.715 3.407 17.968", "Cu 2.205 3.404 20.075", "Pd 0.715 1.296 20.095"]}}, "perfect_crystal_r2SCAN": {"space_group": "Pm-3m (221)", "unstrained_cell_to_which_the_indices_refer": {"a_ang": 2.98, "b_ang": 2.98, "c_ang": 2.98, "alpha": 90.0, "beta": 90.0, "gamma": 90.0}, "bulk_modulus_at_fixed_shape_and_sites_GPa": 173, "atoms": [{"element": "Cu", "neighbours_ang": "8 Pd at 2.581, 6 Cu at 2.980", "bader_charge_e": 0.25}, {"element": "Pd", "neighbours_ang": "8 Cu at 2.581, 6 Pd at 2.980", "bader_charge_e": -0.25}]}, "notes_on_the_results": {"doubts": ["The free path has a cusp or a jump between two of its points, so its true top may lie between them."]}, "run_times": ["r²SCAN relaxation of the perfect crystal, in the DFT code (2 atoms): 21 s on 8 vCPUs (AMD EPYC).", "a search of paths of slip on the learned potential PET-MAD (12 atoms): 33 s on 16 vCPUs (Intel Xeon).", "r²SCAN single points of the perfect crystal, in the DFT code (20 atoms): 313 s on 8 vCPUs (AMD EPYC).", "r²SCAN relaxations and single points along a slip, in the DFT code, 4 runs (20 atoms): 536 to 4,668 s each on 16 vCPUs (Intel Xeon, Intel Xeon 6975P-C).", "PBEsol search for the perfect crystal's volume, in the DFT code (2 atoms): 13 s on 8 vCPUs (AMD EPYC 9755).", "PBEsol single points on r²SCAN's structures, in the DFT code (20 atoms): 205 s on 16 vCPUs (AMD EPYC).", "RPBE search for the perfect crystal's volume, in the DFT code (2 atoms): 22 s on 8 vCPUs (AMD EPYC 9755).", "RPBE single points on r²SCAN's structures, in the DFT code (20 atoms): 246 s on 16 vCPUs (Intel Xeon).", "LDA search for the perfect crystal's volume, in the DFT code (2 atoms): 9 s on 8 vCPUs (AMD EPYC 9755).", "LDA single points on r²SCAN's structures, in the DFT code (20 atoms): 178 s on 16 vCPUs (AMD EPYC)."]}